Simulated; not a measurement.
{"material": "P6₃/mmc Hf₃Al₃C₅(0001) on Pbcm PbO(100)", "family": "metals on semiconductors and insulators", "design": {"substrate": "PbO", "film": "Hf3Al3C5", "fit": 1}, "method": "One abrupt interface between two stoichiometric slabs in vacuum, at 0 K, with the film strained to the substrate. Indices are on the axes of each space group's standard setting. Each crystal was relaxed beforehand in r²SCAN+rVV10 in VASP. The learned potential PET-MAD ranked its faces and endings, and with D3 chose the arrangement, and but for magnetic metals and some other magnets set the film's thinning and inner displacements and each slab's far face, which DFT holds as they are. r²SCAN+rVV10 in our DFT code (PAW, 480 eV, dipole correction) relaxed up to 6 Å on each side of the interface, and the same atoms of each slab alone, for up to three pairs of endings. The values are those of the pair with the highest work of separation less the cost of its two cuts, which is the potential's less what the bare slabs gain in DFT. Band edges are those of the unstrained bulk crystals in HSE06, plus any spin–orbit shift from r²SCAN in VASP, lined up by the atoms' potentials in each slab's middle, and followed to the interface along any field there.", "check_against_measurements": {"summary": "The barriers were compared with published measurements on 249 pairs, whatever face was measured and with a pair's two barriers related by its measured gap, and were 0.45 eV off for electrons and 0.53 for holes (root mean square), with the largest misses on wide gaps. Their differences between two substrates under one metal beat predicting none, though for electrons only narrowly without the gaps of over 5 eV, but those between two metals on one substrate didn't: they were 0.44 eV off against 0.38, though 70% of those measured at 0.2 eV or more had the right sign. The works were compared with those of 62 pairs, mostly from liquid drops on ceramics or glass and then raised by 28% (the median by which the solid metals' calculated surface energies exceed their liquids' measured surface tensions), and were 0.76 J/m² too high on average, most of all on nitrides, SiC and diamond, and their differences were worse than predicting none (1.04 against 0.54 J/m²). The dipole is unchecked. Where two metals' barriers were calculated to differ by 0.65 eV or more, the measured difference was typically a third of that, so a ranking of metals is the calculation's, and may not hold in real contacts. The 25 electron barriers that were calculated at 0.6 eV or less, with 1.5 eV or more for holes, were 0.5 eV too low on average. About a fifth of the library was added after this comparison: most of its magnets, ordered alloys and semimetals, every crystal of over 24 atoms, and those with Pr, Nd or a noble gas. Eleven electron barriers with those metals, seven of them Cr's, were then 0.77 eV off, or 0.43 without Cr on BN, which was 2.2 eV too low. Three more were stopped unfinished.", "properties": {"electron barrier": {"bar": "missed, with an error in a change of substrate of 0.63 eV, against a bar of 0.40 and 1.31 for predicting no change", "least_change_taken_as_resolved": "0.65 eV"}, "hole barrier": {"bar": "missed, with an error in a change of substrate of 0.80 eV, against a bar of 0.40 and 1.71 for predicting no change", "least_change_taken_as_resolved": "0.8 eV"}}, "failed": {"a barrier's change between two metals on one substrate": "an error of 0.44 eV, against a bar of 0.40 and 0.38 for predicting no change", "work of separation": "an error in a change of 1.04 J/m², against a bar of 0.45 and 0.54 for predicting no change"}}, "known_limit": "Against measurements of liquid metals on crystals with a gap, this method's works of separation did worse than predicting no change. They are those of ideal, clean faces, and can be many times the measured ones, above all on diamond, SiC and nitrides.", "warnings": ["Nothing tests how far the two crystals would react in time, or whether this interface could be grown. Other faces, endings or oxygen contents can give very different values."], "caution": "Some of these results are doubtful; see the notes after them.", "substrate": {"formula": "PbO", "space_group": "Pbcm", "lattice_lengths_A": [5.915, 5.502, 4.724], "face": "(100)", "cells_in_the_ending": 1, "outer_planes_before_relaxing": "Pb₂, O₂ at 0.6 Å, O₂ at 2.2 Å, Pb₂ at 2.7 Å", "on_the_relaxed_bare_face": "each element's outermost atom lies at a depth of 0.0 Å for Pb and 0.6 Å for O", "hse06_gap_eV": 2.9, "r2scan_rvv10_gap_without_spin_orbit_coupling_eV": 2.45, "spin_orbit_coupling_included": true, "bare_ionisation_energy_eV": 5.44, "bare_electron_affinity_eV": 2.54}, "film": {"formula": "Hf3Al3C5", "space_group": "P6_3/mmc", "lattice_lengths_A": [3.312, 3.312, 27.327], "face": "(0001)", "cells_in_the_ending": 1, "outer_planes_before_relaxing": "Al, C at 0.7 Å, Hf at 2.2 Å", "on_the_relaxed_bare_face": "each element's outermost atom lies at a depth of 0.0 Å for Al, 0.8 Å for C and 2.3 Å for Hf", "note": "The lattice lengths are the unstrained crystal's, and the bare levels the strained film's.", "bare_work_function_eV": 4.17}, "fit": "6 cells of Hf₃Al₃C₅(0001) on 2 of PbO(100), with [1-100] along [010], in 52.0 Å² and 130 atoms; the film is strained by −4.1% and −4.9% in the plane and +2.5% along its normal", "values": {"electron_barrier_eV": 0.3, "hole_barrier_eV": 2.6, "work_of_separation_J_per_m2": 0.64, "shortest_distance_across_A": 2.95, "interface_dipole_eV": 1.32}, "standard_errors": {}, "definitions": {"electron_barrier_eV": "The substrate's conduction edge less the Fermi level.", "hole_barrier_eV": "The Fermi level less the substrate's valence edge.", "work_of_separation_J_per_m2": "The energy to part the interface into two relaxed slabs, with the film still strained.", "shortest_distance_across_A": "The shortest distance between an atom of the substrate and one of the film.", "interface_dipole_eV": "How far joining raises the film's levels against the substrate's, from where a common vacuum level puts them."}, "search": ["the learned potential PET-MAD, with D3's dispersion, relaxed 32 placings of 2 pairs of endings, and has a work of separation of 0.75 J/m² for this one", "PbO ends, before relaxing and in one cell of its face, in Pb₂, O₂ at 0.6 Å, O₂ at 2.2 Å, Pb₂ at 2.7 Å", "Hf₃Al₃C₅ ends, before relaxing and in one cell of its face, in Al, C at 0.7 Å, Hf at 2.2 Å"], "other_endings": ["in the same DFT with Hf₃Al₃C₅ ending in AlC, Al at 2.0 Å, C at 2.7 Å, which ranks 0.22 J/m² behind: electron barrier 0.90 eV, hole barrier 2.00 eV, dipole +0.16 eV and work of separation 0.42 J/m², with a bare work function of 3.61 eV for Hf₃Al₃C₅ and Al–Pb nearest across (its joined cell's furthest atom, of Al, moved 0.34 Å)"], "bonding": "shortest distance across 2.95 Å (Al–Pb, the film's atom first); contacts within 1.17 times their covalent radii and 0.7 Å of both atoms' shortest: Al–Pb 9.6 per nm² at 2.95–3.07 Å", "structure": {"cell_A": [[0.0, 5.502, 0.0], [-9.448, 0.0, 0.0], [0.0, 0.0, 50.4]], "symbols": "Pb Pb O O O O Pb Pb Pb Pb O O O O Pb Pb Pb Pb O O O O Pb Pb Pb Pb O O O O Pb Pb Pb Pb O O O O Pb Pb Pb Pb O O O O Pb Pb Pb Pb O O O O Pb Pb Pb Pb O O O O Pb Pb Al C Al C Hf C Hf C Hf C Al Al C Al C Hf C Hf C Hf C Al Al C Al C Hf C Hf C Hf C Al Al C Al C Hf C Hf C Hf C Al Al C Al C Hf C Hf C Hf C Al Al C Al C Hf C Hf C Hf C Al", "substrate_atoms": 64, "positions_from_the_learned_potential_A": [[-1.17, 2.79, 7.35], [-3.53, 5.42, 7.34], [-1.17, 4.98, 7.91], [-3.53, 3.23, 7.91], [-3.53, 0.49, 9.5], [-1.17, 2.22, 9.5], [-3.53, 2.67, 10.07], [-1.17, 0.04, 10.06], [-1.18, 2.81, 13.27], [-3.54, 5.44, 13.27], [-1.18, 5.0, 13.84], [-3.54, 3.25, 13.84], [-3.54, 0.5, 15.44], [-1.18, 2.25, 15.44], [-3.54, 2.69, 16.01], [-1.18, 0.06, 16.01], [-1.18, 2.81, 19.19], [-3.54, 5.44, 19.19], [-1.18, 5.0, 19.76], [-3.54, 3.25, 19.76], [-3.54, 0.5, 21.35], [-1.18, 2.25, 21.35], [-3.54, 2.69, 21.92], [-1.18, 0.06, 21.92], [-1.16, 2.78, 25.07], [-3.55, 5.4, 25.08], [-1.19, 4.98, 25.68], [-3.55, 3.21, 25.68], [-3.56, 0.44, 27.26], [-1.23, 2.22, 27.24], [-3.55, 2.61, 27.79], [-1.18, 0.04, 27.82], [-5.89, 2.79, 7.35], [-8.25, 5.42, 7.34], [-5.89, 4.98, 7.91], [-8.25, 3.23, 7.91], [-8.26, 0.49, 9.5], [-5.89, 2.22, 9.5], [-8.25, 2.67, 10.07], [-5.89, 0.04, 10.06], [-5.9, 2.81, 13.27], [-8.27, 5.44, 13.27], [-5.9, 5.0, 13.84], [-8.27, 3.25, 13.84], [-8.27, 0.5, 15.44], [-5.9, 2.25, 15.44], [-8.27, 2.69, 16.01], [-5.9, 0.06, 16.01], [-5.9, 2.81, 19.19], [-8.27, 5.44, 19.19], [-5.9, 5.0, 19.76], [-8.27, 3.25, 19.76], [-8.27, 0.5, 21.35], [-5.9, 2.25, 21.35], [-8.27, 2.69, 21.92], [-5.9, 0.06, 21.92], [-5.95, 2.78, 25.08], [-8.28, 5.42, 25.07], [-5.92, 4.98, 25.68], [-8.28, 3.23, 25.68], [-8.27, 0.48, 27.26], [-5.88, 2.23, 27.26], [-8.29, 2.68, 27.89], [-5.93, 0.05, 27.81], [-6.81, 0.82, 43.06], [-8.38, 1.74, 42.75], [-8.38, 1.75, 40.8], [-6.8, 0.83, 39.85], [-6.8, 2.66, 38.45], [-8.38, 1.74, 37.12], [-6.8, 0.82, 35.75], [-6.8, 2.65, 34.37], [-8.38, 1.73, 33.08], [-6.8, 0.81, 31.59], [-6.84, 2.63, 30.75], [-0.51, 0.82, 43.06], [-2.08, 1.74, 42.75], [-2.08, 1.75, 40.8], [-0.5, 0.83, 39.85], [-0.5, 2.66, 38.45], [-2.08, 1.74, 37.12], [-0.5, 0.82, 35.75], [-0.51, 2.65, 34.37], [-2.07, 1.73, 33.07], [-0.5, 0.81, 31.6], [-0.46, 2.62, 30.75], [-8.38, 3.57, 43.06], [-0.51, 4.49, 42.75], [-0.5, 4.5, 40.8], [-8.38, 3.58, 39.85], [-8.38, 5.41, 38.45], [-0.5, 4.49, 37.12], [-8.38, 3.57, 35.75], [-8.38, 5.4, 34.38], [-0.5, 4.48, 33.07], [-8.38, 3.57, 31.58], [-8.38, 5.41, 30.77], [-3.66, 0.82, 43.06], [-5.23, 1.74, 42.75], [-5.23, 1.75, 40.8], [-3.65, 0.83, 39.85], [-3.65, 2.66, 38.45], [-5.23, 1.74, 37.12], [-3.65, 0.82, 35.75], [-3.65, 2.66, 34.35], [-5.24, 1.74, 33.08], [-3.65, 0.81, 31.44], [-3.65, 2.66, 30.75], [-2.08, 3.57, 43.06], [-3.66, 4.49, 42.75], [-3.65, 4.5, 40.8], [-2.08, 3.58, 39.85], [-2.08, 5.41, 38.45], [-3.65, 4.49, 37.12], [-2.08, 3.57, 35.75], [-2.09, 5.4, 34.36], [-3.65, 4.49, 33.07], [-2.06, 3.57, 31.48], [-2.04, 5.4, 30.76], [-5.23, 3.57, 43.06], [-6.81, 4.49, 42.75], [-6.8, 4.5, 40.8], [-5.23, 3.58, 39.85], [-5.23, 5.41, 38.45], [-6.8, 4.49, 37.12], [-5.23, 3.57, 35.75], [-5.22, 5.41, 34.36], [-6.81, 4.48, 33.07], [-5.24, 3.57, 31.48], [-5.26, 5.4, 30.76]], "relaxed_positions_A": [[-1.17, 2.79, 7.35], [-3.53, 5.42, 7.34], [-1.17, 4.98, 7.91], [-3.53, 3.23, 7.91], [-3.53, 0.49, 9.5], [-1.17, 2.22, 9.5], [-3.53, 2.67, 10.07], [-1.17, 0.04, 10.06], [-1.18, 2.81, 13.27], [-3.54, 5.44, 13.27], [-1.18, 5.0, 13.84], [-3.54, 3.25, 13.84], [-3.54, 0.5, 15.44], [-1.18, 2.25, 15.44], [-3.54, 2.69, 16.01], [-1.18, 0.06, 16.01], [-1.18, 2.81, 19.19], [-3.54, 5.44, 19.19], [-1.18, 5.0, 19.76], [-3.54, 3.25, 19.76], [-3.54, 0.5, 21.35], [-1.18, 2.25, 21.35], [-3.54, 2.69, 21.92], [-1.18, 0.06, 21.92], [-1.15, 2.63, 25.14], [-3.57, 5.25, 25.13], [-1.22, 4.8, 25.76], [-3.58, 3.06, 25.67], [-3.58, 0.26, 27.29], [-1.31, 2.01, 27.23], [-3.57, 2.46, 27.77], [-1.23, -0.13, 27.89], [-5.89, 2.79, 7.35], [-8.25, 5.42, 7.34], [-5.89, 4.98, 7.91], [-8.25, 3.23, 7.91], [-8.26, 0.49, 9.5], [-5.89, 2.22, 9.5], [-8.25, 2.67, 10.07], [-5.89, 0.04, 10.06], [-5.9, 2.81, 13.27], [-8.27, 5.44, 13.27], [-5.9, 5.0, 13.84], [-8.27, 3.25, 13.84], [-8.27, 0.5, 15.44], [-5.9, 2.25, 15.44], [-8.27, 2.69, 16.01], [-5.9, 0.06, 16.01], [-5.9, 2.81, 19.19], [-8.27, 5.44, 19.19], [-5.9, 5.0, 19.76], [-8.27, 3.25, 19.76], [-8.27, 0.5, 21.35], [-5.9, 2.25, 21.35], [-8.27, 2.69, 21.92], [-5.9, 0.06, 21.92], [-6.0, 2.63, 25.14], [-8.3, 5.27, 25.24], [-5.94, 4.81, 25.76], [-8.3, 3.1, 25.86], [-8.3, 0.31, 27.41], [-5.84, 2.02, 27.24], [-8.32, 2.54, 28.06], [-5.92, -0.12, 27.87], [-6.79, 0.9, 42.98], [-8.36, 1.83, 42.67], [-8.36, 1.83, 40.72], [-6.79, 0.91, 39.78], [-6.79, 2.74, 38.37], [-8.36, 1.82, 37.04], [-6.79, 0.9, 35.68], [-6.78, 2.74, 34.29], [-8.36, 1.81, 33.0], [-6.79, 0.91, 31.47], [-6.78, 2.74, 30.67], [-0.49, 0.9, 42.98], [-2.06, 1.83, 42.67], [-2.06, 1.83, 40.72], [-0.49, 0.91, 39.78], [-0.49, 2.74, 38.37], [-2.06, 1.82, 37.04], [-0.48, 0.9, 35.68], [-0.49, 2.74, 34.29], [-2.05, 1.82, 33.02], [-0.48, 0.9, 31.48], [-0.49, 2.74, 30.66], [-8.36, 3.65, 42.98], [-0.49, 4.58, 42.67], [-0.49, 4.58, 40.72], [-8.36, 3.66, 39.78], [-8.36, 5.5, 38.37], [-0.49, 4.57, 37.04], [-8.36, 3.65, 35.68], [-8.36, 5.49, 34.29], [-0.48, 4.56, 33.02], [-8.36, 3.64, 31.48], [-8.36, 5.47, 30.72], [-3.64, 0.9, 42.98], [-5.21, 1.83, 42.67], [-5.21, 1.83, 40.72], [-3.64, 0.91, 39.78], [-3.64, 2.74, 38.37], [-5.21, 1.82, 37.04], [-3.64, 0.91, 35.68], [-3.64, 2.74, 34.29], [-5.22, 1.83, 33.02], [-3.64, 0.91, 31.44], [-3.63, 2.75, 30.72], [-2.06, 3.65, 42.98], [-3.64, 4.58, 42.67], [-3.64, 4.58, 40.72], [-2.06, 3.66, 39.78], [-2.06, 5.5, 38.37], [-3.64, 4.57, 37.04], [-2.06, 3.66, 35.68], [-2.06, 5.49, 34.29], [-3.64, 4.58, 33.04], [-2.06, 3.66, 31.45], [-2.06, 5.49, 30.74], [-5.21, 3.65, 42.98], [-6.79, 4.58, 42.67], [-6.78, 4.58, 40.72], [-5.21, 3.66, 39.78], [-5.21, 5.5, 38.37], [-6.79, 4.57, 37.04], [-5.21, 3.66, 35.69], [-5.21, 5.49, 34.29], [-6.79, 4.56, 33.02], [-5.21, 3.66, 31.46], [-5.22, 5.49, 30.74]], "largest_force_eV_per_A": 0.053}, "notes_on_the_results": {"warnings": ["Hf₃Al₃C₅ has few states at its Fermi level, which its faces, strain or doping can therefore move, and it's calculated without spin–orbit coupling."]}, "run_times": ["structure search with the learned potential PET-MAD and D3 (130 atoms): 256 s on 16 vCPUs (AMD EPYC).", "r²SCAN+rVV10 potentials and edges of a bulk crystal in our DFT code (8 atoms): 3 s on 16 vCPUs (AMD EPYC).", "HSE06 band edges of a bulk crystal in our DFT code (8 atoms): 5 s on 16 vCPUs (AMD EPYC).", "r²SCAN+rVV10 relaxation of a slab in our DFT code, 5 runs (64 to 130 atoms): 104 to 718 s each on 16 vCPUs (Intel Xeon).", "r²SCAN+rVV10 single point of a slab in our DFT code, 2 runs (130 atoms): 448 to 1,190 s each on 60 vCPUs (AMD EPYC, Intel Xeon).", "r²SCAN+rVV10 single point of a slab in our DFT code, 3 runs (64 to 66 atoms): 147 to 335 s each on 16 vCPUs (Intel Xeon)."]}